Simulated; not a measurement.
{"formula": "V5GaSn2", "space_group": "I4/mcm", "property": "Bader charges", "method": {"name": "r²SCAN, with Bader's analysis of the density", "program": "our DFT code", "known_error": "In our tests on over 100 crystals, our DFT code's and VASP's mean charges of an element differed by 0.01 e in the median, and by about 0.3 e at most, in perchlorates, where our DFT code's match a calculation with all the electrons."}, "notes": ["Sites are numbered by element in the order of the structure's list, and are given only where an element's atoms differ by 0.05 e or more.", "A Bader charge is not an oxidation state: in a salt it's usually smaller, and in an alloy it also counts how the atoms share the space.", "Our own script averages the atoms' charges, and gives any maximum of the density on a bond between two like atoms of a non-metal or metalloid to those atoms.", "The values leave out spin–orbit coupling.", "The remaining notes are on the crystal's structure and ground state.", "r²SCAN can choose the wrong magnetic order, or give one to a crystal that really has none."], "caution": "The crystal's structure or ground state is in some doubt; see the notes after the results.", "structure": {"cell": {"a": 10.322, "c": 4.953}, "sites": [["V", "4b", 0, 0.5, 0.25], ["V", "16k", 0.068, 0.2201, 0], ["Ga", "4a", 0, 0, 0.25], ["Sn", "8h", 0.1681, 0.6681, 0]], "relaxed_in": "r²SCAN", "starting_structure": "a guess, made by putting other elements into another crystal's structure, and relaxing or resizing it with learned potentials"}, "values": {"mean_charges_e": {"V": 0.64, "Ga": -0.92, "Sn": -1.13}, "charges_of_unlike_sites_e": {"V1": 0.5, "V2": 0.67}, "mean_basin_volumes_Å3": {"V": 13.1, "Ga": 17.8, "Sn": 24.2}}, "ground_state": {"method": "r²SCAN", "program": "our DFT code", "energy_above_hull_meV_per_atom": 40, "magnetic_order": "antiferromagnetic"}, "notes_on_the_results": {"notes": ["The remaining notes are on the crystal's structure and ground state.", "In its magnetic order, a distortion shifts atoms by up to 0.02 Å, which is averaged out in the structure that is given.", "The ground state's band edges weren't searched for again with spin–orbit coupling, so its gap with that may be too wide.", "Calculated moments can open a gap as narrow as this crystal's in one that is really a metal, as r²SCAN's do in TaSe₂, though a real gap may also be wider."]}, "run_times": {"this_property": ["Our DFT code, r²SCAN single point with Bader charges (32 atoms, 180 k-points, spin-polarised): 2.4 min on 16 vCPUs (Intel Xeon)."]}}